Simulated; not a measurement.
{"series": "Adsorption of the methylaluminium chlorides on β-Si₃N₄(0001) with 6.0 Cl and 6.0 NH per nm², beyond DFT", "what_changes": "the number of Cl", "about": "These values are gathered from the members' own records, and the series may have further members that aren't given here. A pair of members is compared in the methods that have both. The methods disagree on it if two put it in opposite orders, each by more than any stated margin, and it's otherwise too close to tell if one is within that margin. Signs are counted likewise. A percentage is null where the mean size is within the margin. Agreement between methods doesn't show that they're right.", "quantities": [{"quantity": "adsorption energy, in eV", "methods_and_checks": ["Plane-wave PAW DFT, with one adsorbate in a periodic slab's cell. A learned potential proposed the poses, r²SCAN+rVV10 relaxed the best, and the other functionals took its lowest structure, which they relaxed again on metals and left as it was elsewhere, so another form may be lower in them. Each value is for the lowest structure found in which the adsorbate stays whole, counted from the clean slab and the free adsorbate, and is negative for binding. A member that reacted in every start, or in effect in its lowest structure, is missing. Reactions weren't searched for and no barrier was calculated, so a member with no remark on a lower product may be only metastable too. Members can also differ in their cell, as each one's coverage shows, and unlike surfaces in their slab's thickness and in how fully they're ended. The methods beyond DFT are single points on r²SCAN+rVV10's structures. The RPA takes the whole slab and PBEsol's orbitals, and rSE adds renormalised single excitations. A CCSD(T)-corrected value is RPA+rSE's on the slab, or failing that r²SCAN+rVV10's, plus CCSD(T)'s difference from it on a capped cluster."], "members": [{"member": "AlMe3", "note": "0.7 per nm²; Al partly bonded to the surface's Cl at 2.89 Å; counted from the monomer, though its vapour can be largely dimers; the search also met a lower product of a reaction, at -1.29 eV in r²SCAN+rVV10; in r²SCAN+rVV10 its class is unchecked against measurements; in CCSD(T) its class is unchecked against measurements", "CCSD(T)-corrected": -0.36, "RPA+rSE": -0.36, "RPA": -0.28, "r²SCAN+rVV10": -0.38, "rev-vdW-DF2": -0.35, "RPBE-D3": -0.34, "HSE06-D3": -0.46, "ωB97M-V": -0.42}, {"member": "AlMe2Cl", "note": "0.7 per nm²; Al partly bonded to the surface's Cl at 2.85 Å; counted from the monomer, though its vapour can be largely dimers; the search also met a lower product of a reaction, at -1.16 eV in r²SCAN+rVV10; in r²SCAN+rVV10 its class is unchecked against measurements; in CCSD(T) its class is unchecked against measurements", "CCSD(T)-corrected": -0.4, "RPA+rSE": -0.41, "RPA": -0.32, "r²SCAN+rVV10": -0.43, "rev-vdW-DF2": -0.38, "RPBE-D3": -0.36, "HSE06-D3": -0.51, "ωB97M-V": -0.47}, {"member": "AlCl3", "note": "0.7 per nm²; Al bonded to the surface's Cl at 2.54 Å; counted from the monomer, though its vapour can be largely dimers; in r²SCAN+rVV10 its class is unchecked against measurements; in CCSD(T) its class is unchecked against measurements", "CCSD(T)-corrected": -0.47, "RPA+rSE": -0.47, "RPA": -0.36, "r²SCAN+rVV10": -0.49, "rev-vdW-DF2": -0.42, "RPBE-D3": -0.38, "HSE06-D3": -0.61, "ωB97M-V": -0.52}], "agreement": {"margin": 0.05, "all methods": {"on_each_member's_sign": {"agree": 3, "disagree": 0}, "on_each_pair's_order": {"agree": 0, "disagree": 0, "too_close_to_tell": 3}}, "RPA+rSE against CCSD(T)-corrected": {"on_each_member's_sign": {"agree": 3, "disagree": 0}, "on_each_pair's_order": {"agree": 2, "disagree": 0, "too_close_to_tell": 1}, "mean_difference": -0.00333, "mean_absolute_difference_as_percent_of_the_mean_size": 0.8, "mean_absolute_difference_in_changes_between_members_as_percent_of_their_mean_size": 9.1}, "RPA against CCSD(T)-corrected": {"on_each_member's_sign": {"agree": 3, "disagree": 0}, "on_each_pair's_order": {"agree": 1, "disagree": 0, "too_close_to_tell": 2}, "mean_difference": 0.09, "mean_absolute_difference_as_percent_of_the_mean_size": 22.0, "mean_absolute_difference_in_changes_between_members_as_percent_of_their_mean_size": 27.3}, "r²SCAN+rVV10 against CCSD(T)-corrected": {"on_each_member's_sign": {"agree": 3, "disagree": 0}, "on_each_pair's_order": {"agree": 2, "disagree": 0, "too_close_to_tell": 1}, "mean_difference": -0.0233, "mean_absolute_difference_as_percent_of_the_mean_size": 5.7, "mean_absolute_difference_in_changes_between_members_as_percent_of_their_mean_size": 9.1}, "rev-vdW-DF2 against CCSD(T)-corrected": {"on_each_member's_sign": {"agree": 3, "disagree": 0}, "on_each_pair's_order": {"agree": 1, "disagree": 0, "too_close_to_tell": 2}, "mean_difference": 0.0267, "mean_absolute_difference_as_percent_of_the_mean_size": 6.5, "mean_absolute_difference_in_changes_between_members_as_percent_of_their_mean_size": 36.4}, "RPBE-D3 against CCSD(T)-corrected": {"on_each_member's_sign": {"agree": 3, "disagree": 0}, "on_each_pair's_order": {"agree": 0, "disagree": 0, "too_close_to_tell": 3}, "mean_difference": 0.05, "mean_absolute_difference_as_percent_of_the_mean_size": 12.2, "mean_absolute_difference_in_changes_between_members_as_percent_of_their_mean_size": 63.6}, "HSE06-D3 against CCSD(T)-corrected": {"on_each_member's_sign": {"agree": 3, "disagree": 0}, "on_each_pair's_order": {"agree": 2, "disagree": 0, "too_close_to_tell": 1}, "mean_difference": -0.117, "mean_absolute_difference_as_percent_of_the_mean_size": 28.5, "mean_absolute_difference_in_changes_between_members_as_percent_of_their_mean_size": 36.4}, "ωB97M-V against CCSD(T)-corrected": {"on_each_member's_sign": {"agree": 3, "disagree": 0}, "on_each_pair's_order": {"agree": 1, "disagree": 0, "too_close_to_tell": 2}, "mean_difference": -0.06, "mean_absolute_difference_as_percent_of_the_mean_size": 14.6, "mean_absolute_difference_in_changes_between_members_as_percent_of_their_mean_size": 18.2}}}]}